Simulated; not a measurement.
{"formula": "Ti3Mn4Si4", "space_group": "Immm", "property": "orbital make-up of the electronic states", "method": {"name": "r²SCAN, with Löwdin's projections of the states", "program": "our DFT code", "known_error": "In our tests on 61 crystals, our DFT code and VASP agreed within 0.05 eV on a centre and 1 point on a share nine times in ten, but another choice of orbitals often changes a share by 10 to 60% of itself, and typically moves a centre by 0.1 eV, or by 0.3 for an early metal's d and 0.7 for a metal's p."}, "notes": ["Our DFT code projects the states on free atoms' orbitals, made orthogonal by Löwdin's method, and our own script averages over energy, so counts and shares are approximate.", "A shell's centre is the mean energy of the middle 80% of its filled states, over all its element's atoms, and its marks are the means around their 10% and 90% points. Its count includes its share of the bonds, so a formally empty shell has one too.", "Energies are from the Fermi level, and states are counted down to −12 eV, or −17 for Ti 3d and Si 3p. A shell may have gaps between its marks, so its centre is a mean and needn't be a level. Weight in a distant band can pull a mark far out, and the centre too.", "Densities of states are of both spins, and are converged to about 5%, except beside narrow peaks and in dips. Those at the Fermi level are averaged over about 0.1 eV, so beside a steep edge they take in its tail.", "The rest of the states lies in shells that aren't named, such as most elements' outer s, or in no orbital, as between the atoms. Most metals' empty p shells aren't projected on, so their neighbours' counts and shares take in part of that weight.", "The remaining notes are on the crystal's structure and ground state.", "r²SCAN can give a metal moments that are too large, or that the real one lacks, and can choose the wrong order."], "structure": {"cell": {"a": 3.57, "b": 6.74, "c": 12.589}, "sites": [["Ti", "2a", 0, 0, 0], ["Ti", "4j", 0.5, 0, 0.3784], ["Mn", "8l", 0, 0.3033, 0.3255], ["Si", "4h", 0, 0.185, 0.5], ["Si", "4i", 0, 0, 0.2259]], "relaxed_in": "r²SCAN", "starting_structure": "a guess, made by putting other elements into a known structure and scaling its cell"}, "values": {"filled_shells": {"Ti 3d": {"electrons_per_atom": 3.0, "centre_eV": -1.98, "lower_mark_eV": -5.4, "upper_mark_eV": -0.5}, "Mn 3d": {"electrons_per_atom": 5.9, "centre_eV": -2.28, "lower_mark_eV": -4.4, "upper_mark_eV": -0.7}, "Si 3p": {"electrons_per_atom": 3.2, "centre_eV": -3.64, "lower_mark_eV": -6.0, "upper_mark_eV": -1.4}}, "states_at_the_fermi_level_per_eV_per_atom": 0.38, "mean_states_per_eV_per_atom_in_ranges_from_the_fermi_level": {"−1.5 to 0 eV": 0.84, "−0.3 to 0 eV": 0.32, "0 to 0.3 eV": 0.58, "0 to 1.5 eV": 0.81}, "shares_at_the_fermi_level_percent": {"Mn 3d": 45, "Ti 3d": 39, "Si 3p": 11, "the rest": 6}, "states_at_the_fermi_level_per_eV_per_atom_of_its_element": {"Ti 3d": 0.54, "Mn 3d": 0.47, "Si 3p": 0.11}}, "ground_state": {"method": "r²SCAN", "program": "our DFT code", "energy_above_hull_meV_per_atom": 90, "magnetic_order": "antiferromagnetic"}, "notes_on_the_results": {"notes": ["Within 1.5 eV of the Fermi level the density of states, per eV and atom and averaged over about 0.1 eV, is highest (1.31) at −1.45 eV. Within 1.5 eV of the Fermi level it is lowest (0.29) at −0.10 eV."]}, "run_times": {"this_property": ["Our DFT code, r²SCAN single point with density of states (22 atoms, 180 k-points, 1,080-point k-mesh for the density of states, spin-polarised): 2.0 min on 16 vCPUs (AMD EPYC)."]}}